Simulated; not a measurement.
{"formula": "LaPtGa2Si", "space_group": "I4mm", "property": "plasma frequency and Fermi velocity", "method": {"name": "r²SCAN", "program": "The DFT code and BoltzTraP2 26.3.1", "known_error": "In our tests on 28 metals, its plasma frequencies missed the measured ones by 13% in the median and were mostly too high, most of all in the magnets Fe and FeSn, at 1.7 and 2.6 times the measured."}, "notes": ["BoltzTraP2 interpolated the bands from 180 irreducible k-points. The sums over the Fermi surface are at 300 K, without spin–orbit coupling. The plasma frequency is Drude's, unscreened. All electrons are taken to have one mean free path λ, which isn't calculated. Correlations that make electrons heavier are left out."], "structure": {"cell": {"a": 4.332, "c": 10.399}, "sites": [["La", "2a", 0, 0, 0], ["Pt", "2a", 0, 0, 0.3558], ["Ga", "4b", 0, 0.5, 0.2358], ["Si", "2a", 0, 0, 0.581]], "relaxed_in": "r²SCAN", "starting_structure": "a guess, made by putting other elements into another crystal's structure, and relaxing or resizing it with learned potentials"}, "values": {"plasma_frequency_eV": 4.22, "rms_fermi_velocity_1e5_m_per_s": 6.96, "resistivity_times_mean_free_path_1e-16_ohm_m2": 19.9, "lowest_plasma_frequency_eV": 4.11, "highest_plasma_frequency_eV": 4.45, "resistivity_times_mean_free_path_along_best_axis_1e-16_ohm_m2": 17.9, "resistivity_times_mean_free_path_along_worst_axis_1e-16_ohm_m2": 21.0}, "ground_state": {"method": "r²SCAN", "program": "dft", "energy_above_hull_meV_per_atom": 0, "magnetic_order": "none"}, "notes_on_the_results": {"notes": ["The plasma frequency is 4.11 eV in the ab plane and 4.45 along c, with a root mean square of 4.22. On their own k-mesh, these sums have 0.28 states per eV and atom at the Fermi level.", "The resistivity times λ is 21.0 × 10⁻¹⁶ Ω m² in the ab plane and 17.9 along c, with a harmonic mean of 19.9."]}, "run_times": {"this_property": ["r²SCAN single point with band energies, 3 runs (5 atoms, 512 k-points): from 19 s (bands at 89 k-points) to 19 s (bands at 320 k-points) on 4 vCPUs (AMD EPYC), summing to 57 s.", "BoltzTraP2, band interpolation and Boltzmann transport, 2 runs (5 atoms, 4 bands): 8 s (89 irreducible k-points) and 11 s (180 irreducible k-points) on 4 vCPUs (Intel Xeon).", "Together these used 5.1 vCPU-minutes."]}}